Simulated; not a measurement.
{"material": "P-3m1 Ba₃MgNb₂O₉(0001) on C2/c Ta₂O₅(100)", "family": "junctions of semiconductors and insulators", "design": {"substrate": "Ta2O5", "film": "Ba3MgNb2O9", "fit": 1}, "method": "One abrupt interface between two stoichiometric slabs in vacuum, at 0 K, with the film strained to the substrate. Indices are on the axes of each space group's standard setting. Each crystal was relaxed beforehand in r²SCAN+rVV10 in VASP. The learned potential PET-MAD ranked its faces and endings, and with D3 chose the arrangement, and but for magnetic metals and some other magnets set the film's thinning and inner displacements and each slab's far face, which DFT holds as they are. r²SCAN+rVV10 in our DFT code (PAW, 480 eV, dipole correction) relaxed up to 6 Å on each side of the interface, and the same atoms of each slab alone, for up to three pairs of endings. The values are those of the pair with the highest work of separation less the cost of its two cuts, which is the potential's less what the bare slabs gain in DFT. Band edges are those of the unstrained bulk crystals in HSE06, plus any spin–orbit shift from r²SCAN in VASP, lined up by the atoms' potentials in each slab's middle, and followed to the interface along any field there.", "check_against_measurements": {"summary": "The valence offsets were compared with published measurements on 103 pairs, whatever face was measured, and the conduction offsets on 40, many of them derived from measured gaps. They were 0.91 and 0.93 eV off (root mean square). Half of the valence offsets were within 0.38 eV, but 19 missed by over 1 eV, and the worst by 3.9 eV. Sorted afterwards, those with a face that is said to be made neutral by a partly filled plane, or with a warning of a field, did no better than predicting no change, and those with a gap of over 6 eV were about 1.2 eV off. The work and the dipole are unchecked. About a fifth of the library was added after this comparison: most of its magnets, ordered alloys and semimetals, every crystal of over 24 atoms, and those with Pr, Nd or a noble gas.", "properties": {"valence offset": {"bar": "missed, with a mean error in a change of 0.92 eV, against a bar of 0.35 and 1.76 for predicting no change", "least_change_taken_as_resolved": "0.95 eV"}, "conduction offset": {"bar": "missed, with a mean error in a change of 0.70 eV, against a bar of 0.35 and 1.42 for predicting no change", "least_change_taken_as_resolved": "0.95 eV"}}}, "known_limit": "Our DFT code often warns that a k-mesh, which is shifted off Γ, lacks the crystal's symmetry. For 107 bulk crystals with that warning, the HSE06 gaps were within 0.1 eV of VASP's. Its effect on the slabs is untested.", "warnings": ["This is the B form of Ta₂O₅, which is made under pressure, and not the form of usual films.", "Nothing tests how far the two crystals would react in time, or whether this interface could be grown. Other faces, endings or oxygen contents can give very different values."], "caution": "Some of these results are doubtful; see the notes after them.", "substrate": {"formula": "Ta2O5", "space_group": "C2/c", "lattice_lengths_A": [12.798, 4.838, 5.511], "face": "(100)", "cells_in_the_ending": 1, "outer_planes_before_relaxing": "O₂, Ta₂ at 0.8 Å, O₂ at 1.2 Å, O₂ at 2.5 Å", "on_the_relaxed_bare_face": "each element's outermost atom lies at a depth of 0.0 Å for O and 0.8 Å for Ta", "hse06_gap_eV": 4.69, "r2scan_rvv10_gap_without_spin_orbit_coupling_eV": 3.68, "spin_orbit_coupling_included": true, "bare_ionisation_energy_eV": 8.86, "bare_electron_affinity_eV": 4.18}, "film": {"formula": "Ba3MgNb2O9", "space_group": "P-3m1", "lattice_lengths_A": [5.762, 5.762, 7.072], "face": "(0001)", "cells_in_the_ending": 2, "outer_planes_before_relaxing": "Mg, Ba₂O₆ at 1.2 Å, Nb₂ at 2.3 Å", "on_the_relaxed_bare_face": "each element's outermost atom lies at a depth of 0.0 Å for Mg, 0.5 Å for O, 0.6 Å for Ba and 1.8 Å for Nb", "note": "The lattice lengths are the unstrained crystal's, and the bare levels the strained film's.", "hse06_gap_eV": 4.26, "r2scan_rvv10_gap_without_spin_orbit_coupling_eV": 3.29, "spin_orbit_coupling_included": true, "bare_ionisation_energy_eV": 4.48, "bare_electron_affinity_eV": 0.22}, "fit": "2 cells of Ba₃MgNb₂O₉(0001) on 2 of Ta₂O₅(100), with [2-1-10] along [001], in 53.3 Å² and 174 atoms; the film is strained by −3.0% and −4.4% in the plane and +2.3% along its normal", "values": {"valence_offset_eV": 1.66, "conduction_offset_eV": 1.23, "work_of_separation_J_per_m2": 1.4, "shortest_distance_across_A": 1.89, "interface_dipole_eV": -2.73, "alignment": "staggered (type II), with the lower conduction edge in Ta₂O₅ and the higher valence edge in Ba₃MgNb₂O₉"}, "standard_errors": {}, "definitions": {"valence_offset_eV": "The film's valence edge less the substrate's.", "conduction_offset_eV": "The film's conduction edge less the substrate's.", "work_of_separation_J_per_m2": "The energy to part the interface into two relaxed slabs, with the film still strained.", "shortest_distance_across_A": "The shortest distance between an atom of the substrate and one of the film.", "interface_dipole_eV": "How far joining raises the film's levels against the substrate's, from where a common vacuum level puts them."}, "search": ["the learned potential PET-MAD, with D3's dispersion, relaxed 32 placings, and has a work of separation of 1.50 J/m² for this one", "Ta₂O₅ ends, before relaxing and in one cell of its face, in O₂, Ta₂ at 0.8 Å, O₂ at 1.2 Å, O₂ at 2.5 Å", "Ba₃MgNb₂O₉(0001) is made neutral by a partly filled outer plane, and ends, before relaxing and in 2 cells of its face, in Mg, Ba₂O₆ at 1.2 Å, Nb₂ at 2.3 Å"], "other_endings": [], "bonding": "shortest distance across 1.89 Å (O–Ta, the film's atom first); contacts within 1.17 times their covalent radii and 0.7 Å of both atoms' shortest: O–Ta 1.9 per nm² at 1.89 Å, Mg–O 3.8 per nm² at 2.10 Å, Ba–O 7.5 per nm² at 2.68–3.28 Å", "structure": {"cell_A": [[0.0, 5.511, 0.0], [-9.676, 0.0, 0.0], [0.0, 0.0, 53.76]], "symbols": "O O Ta Ta O O O O O O Ta Ta O O O O Ta Ta O O O O O O Ta Ta O O O O Ta Ta O O O O O O Ta Ta O O O O Ta Ta O O O O O O Ta Ta O O O O Ta Ta O O O O O O Ta Ta O O O O Ta Ta O O O O O O Ta Ta O O Mg Ba Ba O O O O O O Nb Nb Ba O O O Ba O O O Nb Nb O O O O O O Ba Ba Mg Mg Ba Ba O O O O O O Nb Nb Ba O O O Ba O O O Nb Nb O O O O O O Ba Ba Mg Mg Ba Ba O O O O O O Nb Nb Ba O O O Ba O O O Nb Nb O O O O O O Ba Ba Mg", "substrate_atoms": 84, "positions_from_the_learned_potential_A": [[-4.7, 5.14, 6.85], [-0.15, 2.39, 6.85], [-3.76, 3.65, 7.65], [-1.08, 0.89, 7.65], [-2.57, 2.12, 7.66], [-2.28, 4.88, 7.66], [-0.5, 0.99, 9.45], [-4.35, 3.74, 9.45], [-2.14, 2.86, 10.79], [-2.7, 0.11, 10.79], [-1.19, 1.34, 11.18], [-3.64, 4.09, 11.18], [-0.35, 5.05, 12.0], [-4.49, 2.29, 12.0], [-2.07, 1.22, 13.1], [-2.77, 3.98, 13.1], [-1.23, 4.94, 13.92], [-3.61, 2.19, 13.92], [-0.27, 3.41, 14.3], [-4.56, 0.66, 14.3], [-2.88, 2.55, 15.65], [-1.96, 5.3, 15.65], [-4.56, 4.44, 16.99], [-0.27, 1.68, 16.99], [-3.61, 2.91, 17.38], [-1.23, 0.15, 17.38], [-2.77, 1.12, 18.2], [-2.07, 3.88, 18.2], [-4.48, 2.79, 19.34], [-0.34, 0.05, 19.3], [-3.68, 1.02, 20.28], [-1.24, 3.74, 20.03], [-2.68, 4.98, 20.56], [-2.12, 2.21, 20.52], [-0.38, 4.08, 21.73], [-4.21, 1.38, 22.02], [-2.09, 0.4, 23.41], [-2.64, 3.29, 23.75], [-1.05, 4.28, 23.43], [-3.52, 1.47, 24.0], [-0.21, 2.69, 24.32], [-4.55, 5.34, 24.5], [-9.54, 5.14, 6.85], [-4.99, 2.39, 6.85], [-8.6, 3.65, 7.65], [-5.92, 0.89, 7.65], [-7.41, 2.12, 7.66], [-7.12, 4.88, 7.66], [-5.33, 0.99, 9.45], [-9.18, 3.74, 9.45], [-6.98, 2.86, 10.79], [-7.54, 0.11, 10.79], [-6.03, 1.34, 11.18], [-8.48, 4.09, 11.18], [-5.19, 5.05, 12.0], [-9.33, 2.29, 12.0], [-6.91, 1.22, 13.1], [-7.6, 3.98, 13.1], [-6.07, 4.94, 13.92], [-8.44, 2.19, 13.92], [-5.11, 3.41, 14.3], [-9.4, 0.66, 14.3], [-7.72, 2.55, 15.65], [-6.8, 5.3, 15.65], [-9.4, 4.44, 16.99], [-5.11, 1.68, 16.99], [-8.44, 2.91, 17.38], [-6.07, 0.15, 17.38], [-7.6, 1.12, 18.2], [-6.91, 3.88, 18.2], [-9.32, 2.79, 19.3], [-5.18, 0.05, 19.34], [-8.47, 0.99, 20.07], [-6.03, 3.75, 20.05], [-7.54, 4.98, 20.51], [-6.98, 2.24, 20.52], [-5.34, 4.2, 21.81], [-9.13, 1.28, 21.89], [-7.01, 0.34, 23.86], [-7.48, 3.07, 23.45], [-5.99, 4.23, 23.53], [-8.59, 1.45, 23.64], [-5.1, 2.76, 24.4], [-9.49, 5.37, 24.4], [-8.64, 1.0, 46.91], [-6.89, 3.75, 46.08], [-2.36, 1.0, 46.27], [-4.6, 5.13, 45.99], [-6.94, 0.99, 46.27], [-4.61, 2.38, 46.0], [-9.52, 2.44, 46.26], [-2.22, 3.75, 46.02], [-9.53, 5.08, 46.26], [-5.38, 1.0, 45.07], [-0.67, 3.76, 45.1], [-8.67, 1.0, 43.63], [-8.63, 3.75, 43.79], [-6.28, 5.13, 43.76], [-6.28, 2.37, 43.76], [-3.82, 3.75, 43.77], [-3.82, 1.0, 43.72], [-1.38, 2.35, 43.79], [-1.38, 5.14, 43.78], [-7.04, 3.75, 42.48], [-2.22, 1.0, 42.47], [-7.84, 5.12, 41.39], [-5.46, 3.75, 41.39], [-7.84, 2.39, 41.39], [-3.0, 2.36, 41.39], [-0.62, 0.99, 41.39], [-3.0, 5.14, 41.39], [-5.43, 1.0, 41.3], [-0.59, 3.75, 41.3], [-8.66, 1.0, 40.14], [-3.82, 3.75, 40.14], [-7.05, 3.75, 38.97], [-2.21, 1.0, 38.97], [-4.64, 5.14, 38.88], [-7.02, 1.0, 38.88], [-4.64, 2.36, 38.88], [-9.47, 2.39, 38.88], [-2.18, 3.75, 38.88], [-9.48, 5.12, 38.88], [-5.43, 1.0, 37.81], [-0.6, 3.75, 37.81], [-8.66, 1.0, 36.52], [-8.66, 3.75, 36.51], [-6.24, 5.13, 36.52], [-6.24, 2.37, 36.52], [-3.82, 3.75, 36.52], [-3.82, 1.0, 36.51], [-1.4, 2.37, 36.52], [-1.4, 5.13, 36.52], [-7.05, 3.75, 35.23], [-2.21, 1.0, 35.23], [-7.84, 5.12, 34.16], [-5.46, 3.75, 34.16], [-7.84, 2.39, 34.16], [-3.0, 2.36, 34.16], [-0.62, 0.99, 34.16], [-3.0, 5.14, 34.16], [-5.43, 1.0, 34.07], [-0.59, 3.75, 34.07], [-8.66, 1.0, 32.9], [-3.82, 3.75, 32.9], [-7.05, 3.75, 31.73], [-2.21, 1.0, 31.73], [-4.64, 5.14, 31.64], [-7.02, 1.0, 31.64], [-4.64, 2.36, 31.64], [-9.47, 2.39, 31.64], [-2.18, 3.75, 31.64], [-9.48, 5.12, 31.64], [-5.47, 1.0, 30.54], [-0.58, 3.71, 30.54], [-8.67, 1.0, 29.22], [-8.69, 3.77, 29.31], [-6.24, 5.13, 29.37], [-6.28, 2.41, 29.4], [-3.84, 3.75, 29.39], [-3.91, 1.09, 29.05], [-1.5, 2.48, 29.22], [-1.45, 5.24, 29.33], [-6.98, 3.75, 27.97], [-2.2, 0.81, 27.94], [-7.81, 5.12, 27.08], [-5.31, 3.74, 27.06], [-7.78, 2.39, 27.02], [-3.16, 1.82, 25.87], [-0.67, 1.12, 27.05], [-2.78, 4.79, 26.99], [-5.65, 1.01, 26.7], [-0.33, 3.73, 26.77], [-3.84, 3.78, 25.71]], "relaxed_positions_A": [[-4.7, 5.14, 6.85], [-0.15, 2.39, 6.85], [-3.76, 3.65, 7.65], [-1.08, 0.89, 7.65], [-2.57, 2.12, 7.66], [-2.28, 4.88, 7.66], [-0.5, 0.99, 9.45], [-4.35, 3.74, 9.45], [-2.14, 2.86, 10.79], [-2.7, 0.11, 10.79], [-1.19, 1.34, 11.18], [-3.64, 4.09, 11.18], [-0.35, 5.05, 12.0], [-4.49, 2.29, 12.0], [-2.07, 1.22, 13.1], [-2.77, 3.98, 13.1], [-1.23, 4.94, 13.92], [-3.61, 2.19, 13.92], [-0.27, 3.41, 14.3], [-4.56, 0.66, 14.3], [-2.88, 2.55, 15.65], [-1.96, 5.3, 15.65], [-4.56, 4.44, 16.99], [-0.27, 1.68, 16.99], [-3.61, 2.91, 17.38], [-1.23, 0.15, 17.38], [-2.77, 1.12, 18.2], [-2.07, 3.88, 18.2], [-4.48, 2.8, 19.33], [-0.34, 0.06, 19.3], [-3.68, 1.04, 20.28], [-1.24, 3.76, 20.05], [-2.68, 4.98, 20.55], [-2.11, 2.22, 20.52], [-0.35, 4.09, 21.73], [-4.23, 1.39, 21.99], [-2.1, 0.41, 23.38], [-2.65, 3.3, 23.69], [-1.06, 4.3, 23.42], [-3.52, 1.49, 24.03], [-0.23, 2.71, 24.31], [-4.55, 5.35, 24.5], [-9.54, 5.14, 6.85], [-4.99, 2.39, 6.85], [-8.6, 3.65, 7.65], [-5.92, 0.89, 7.65], [-7.41, 2.12, 7.66], [-7.12, 4.88, 7.66], [-5.33, 0.99, 9.45], [-9.18, 3.74, 9.45], [-6.98, 2.86, 10.79], [-7.54, 0.11, 10.79], [-6.03, 1.34, 11.18], [-8.48, 4.09, 11.18], [-5.19, 5.05, 12.0], [-9.33, 2.29, 12.0], [-6.91, 1.22, 13.1], [-7.6, 3.98, 13.1], [-6.07, 4.94, 13.92], [-8.44, 2.19, 13.92], [-5.11, 3.41, 14.3], [-9.4, 0.66, 14.3], [-7.72, 2.55, 15.65], [-6.8, 5.3, 15.65], [-9.4, 4.44, 16.99], [-5.11, 1.68, 16.99], [-8.44, 2.91, 17.38], [-6.07, 0.15, 17.38], [-7.6, 1.12, 18.2], [-6.91, 3.88, 18.2], [-9.32, 2.8, 19.29], [-5.19, 0.06, 19.32], [-8.48, 1.02, 20.11], [-6.03, 3.77, 20.07], [-7.54, 5.0, 20.49], [-6.98, 2.25, 20.51], [-5.34, 4.2, 21.81], [-9.11, 1.29, 21.92], [-7.01, 0.35, 23.87], [-7.47, 3.07, 23.48], [-5.99, 4.24, 23.55], [-8.59, 1.47, 23.7], [-5.09, 2.76, 24.39], [-9.51, 5.39, 24.41], [-8.64, 0.97, 46.91], [-6.89, 3.72, 46.08], [-2.36, 0.97, 46.26], [-4.6, 5.1, 45.99], [-6.94, 0.95, 46.27], [-4.61, 2.34, 46.0], [-9.52, 2.41, 46.26], [-2.22, 3.72, 46.01], [-9.53, 5.05, 46.25], [-5.38, 0.97, 45.07], [-0.66, 3.72, 45.09], [-8.67, 0.96, 43.63], [-8.63, 3.72, 43.79], [-6.28, 5.1, 43.76], [-6.28, 2.34, 43.76], [-3.82, 3.72, 43.76], [-3.82, 0.96, 43.72], [-1.38, 2.32, 43.78], [-1.38, 5.11, 43.78], [-7.04, 3.72, 42.48], [-2.22, 0.96, 42.47], [-7.84, 5.08, 41.39], [-5.46, 3.72, 41.39], [-7.84, 2.35, 41.39], [-3.0, 2.33, 41.39], [-0.62, 0.96, 41.39], [-3.0, 5.11, 41.39], [-5.43, 0.96, 41.3], [-0.59, 3.72, 41.3], [-8.66, 0.96, 40.13], [-3.82, 3.72, 40.13], [-7.05, 3.72, 38.96], [-2.21, 0.96, 38.96], [-4.63, 5.11, 38.87], [-7.02, 0.96, 38.88], [-4.64, 2.33, 38.88], [-9.47, 2.35, 38.87], [-2.18, 3.72, 38.88], [-9.48, 5.09, 38.88], [-5.43, 0.96, 37.8], [-0.6, 3.72, 37.8], [-8.66, 0.96, 36.51], [-8.66, 3.72, 36.51], [-6.24, 5.1, 36.52], [-6.24, 2.34, 36.51], [-3.82, 3.72, 36.51], [-3.82, 0.96, 36.51], [-1.4, 2.34, 36.52], [-1.4, 5.1, 36.51], [-7.05, 3.72, 35.22], [-2.21, 0.96, 35.22], [-7.84, 5.08, 34.15], [-5.46, 3.72, 34.15], [-7.84, 2.35, 34.15], [-3.0, 2.33, 34.15], [-0.62, 0.96, 34.15], [-3.0, 5.11, 34.15], [-5.43, 0.96, 34.07], [-0.59, 3.72, 34.07], [-8.66, 0.96, 32.9], [-3.82, 3.72, 32.9], [-7.05, 3.72, 31.73], [-2.21, 0.96, 31.73], [-4.63, 5.11, 31.64], [-7.02, 0.96, 31.64], [-4.64, 2.33, 31.64], [-9.47, 2.35, 31.64], [-2.18, 3.72, 31.64], [-9.48, 5.09, 31.64], [-5.47, 0.97, 30.56], [-0.57, 3.68, 30.56], [-8.65, 0.97, 29.23], [-8.7, 3.73, 29.29], [-6.23, 5.11, 29.35], [-6.28, 2.37, 29.37], [-3.85, 3.72, 29.39], [-3.9, 1.07, 29.05], [-1.51, 2.45, 29.2], [-1.44, 5.21, 29.33], [-7.0, 3.72, 27.96], [-2.18, 0.8, 27.98], [-7.81, 5.11, 27.08], [-5.31, 3.72, 27.06], [-7.77, 2.37, 26.95], [-3.14, 1.84, 25.85], [-0.67, 1.12, 27.05], [-2.78, 4.81, 26.98], [-5.63, 0.98, 26.78], [-0.34, 3.72, 26.8], [-3.86, 3.8, 25.74]], "largest_force_eV_per_A": 0.07}, "notes_on_the_results": {"warnings": ["In the slab of Ba₃MgNb₂O₉, the elements' potentials have shifted from the bulk's by amounts that differ by 0.36 eV, and their mean places its edges.", "Ba₃MgNb₂O₉'s bare levels, and so the dipole, are those of its partly filled plane, and may be far from a real surface's. So may the line-up, where the crystals hardly bond.", "The crystals have begun to react or mix, and the values include that. These atoms have lost at least half of their shortest bonds to their own crystal, and are bonded to the other: 1 O of Ba₃MgNb₂O₉ (from Nb to Ta)."]}, "run_times": ["structure search with the learned potential PET-MAD and D3 (174 atoms): 608 s on 16 vCPUs (AMD EPYC).", "r²SCAN+rVV10 potentials and edges of a bulk crystal in our DFT code, 2 runs (14 to 15 atoms): 8 to 9 s each on 16 vCPUs (AMD EPYC, Intel Xeon).", "HSE06 band edges of a bulk crystal in our DFT code, 2 runs (14 to 15 atoms): 10 s each on 16 vCPUs (AMD EPYC).", "r²SCAN+rVV10 relaxation of a slab in our DFT code, 3 runs (84 to 174 atoms): 100 to 1,741 s each on 16 vCPUs (Intel Xeon).", "r²SCAN+rVV10 single point of a slab in our DFT code, 3 runs (84 to 174 atoms): 18 to 202 s each on 16 vCPUs (AMD EPYC, Intel Xeon)."]}